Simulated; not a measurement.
{"formula": "Sr2C3", "space_group": "Fdd2", "property": "phonon spectrum", "method": {"name": "harmonic phonons by finite displacements in r²SCAN", "program": "The DFT code for the forces and phonopy 4.13 for the interpolation, with our own scripts for the force constants and sums", "known_error": "In our tests of r²SCAN on insulators without moments, the highest optical frequency at Γ, without any longitudinal shift, was typically 1.3% from the measured one (91 crystals) and the entropy at 298 K 1.2% (62), with nine in ten within about 6 and 4%, but one soft polar mode was 30% too low."}, "notes": ["The force constants are from frozen waves at 5 distinct wavevectors, on a superlattice that is at least 8 Å across.", "The LO–TO splitting is from Born charges and ε∞ found by perturbation theory with r²SCAN.", "The optical frequencies at Γ are without the shift of the longitudinal modes.", "The sums over the modes are given whether or not the crystal survives to each temperature, and leave out anharmonicity and thermal expansion.", "An instability between the calculated wavevectors could be missed, as could a weak one to a uniform strain.", "The Debye temperature is that of a Debye spectrum with the same mean frequency, and can lie far from the usual one, which rests on the sound waves.", "The dispersion's lines are in the reciprocal axes of the conventional cell, and run from Γ up to the wave that doubles the primitive cell. A point with * is interpolated, which is least sure for the lowest branches, and can make a real mode imaginary. At ζ = 0 the longitudinal modes have their shift for that direction. On a superlattice under 10 Å across, a low mode with * can be off by half or more, as one was in our test of HfVGe.", "Wavevectors q are in the reciprocal axes of the conventional cell. After ≡ comes the shortest equivalent one.", "The remaining notes are on the crystal's structure and ground state.", "The gap in r²SCAN is typically 20 to 30% too narrow, by our tests."], "caution": "Some of these results are doubtful; see the notes after them.", "values": {"has_imaginary_modes": null, "highest_frequency_cm-1": 1755, "optical_frequencies_at_gamma_cm-1": [29, 99, 107, 120, 132, 135, 143, 151, 162, 212, 223, 237, 242, 252, 253, 274, 275, 322, 340, 629, 632, 653, 653, 1165, 1165, 1685, 1699], "highest_longitudinal_frequency_at_gamma_cm-1": 1755, "frequencies_at_zone_boundary_cm-1": {"q = (0, 1, 0)": [16, 16, 69, 69, 88, 88, 117, 117, 146, 146, 153, 153, 224, 224, 238, 238, 255, 255, 303, 303, 340, 340, 630, 630, 653, 653, 1165, 1165, 1712, 1712], "q = (1, 0, 0)": [58, 58, 73, 73, 93, 93, 109, 109, 119, 119, 162, 162, 214, 214, 239, 239, 256, 256, 280, 280, 343, 343, 633, 633, 653, 653, 1167, 1167, 1733, 1733], "q = (1/2, 1/2, 1/2)": [58, 82, 91, 97, 114, 118, 123, 131, 137, 140, 158, 161, 221, 226, 252, 263, 268, 274, 297, 319, 326, 341, 632, 632, 655, 655, 1164, 1164, 1661, 1672], "q = (0, 0, 1) ≡ (1, 1, 0)": [62, 62, 75, 75, 94, 94, 99, 99, 124, 124, 160, 160, 214, 214, 250, 250, 251, 251, 290, 290, 328, 328, 633, 633, 653, 653, 1167, 1167, 1728, 1728]}, "dispersion_cm-1": {"(ζ, 0, 0)": {"ζ = 0": [0, 0, 0, 29, 99, 108, 120, 132, 135, 143, 151, 162, 223, 226, 242, 252, 253, 274, 275, 290, 340, 364, 629, 632, 653, 653, 1165, 1165, 1685, 1755], "ζ = 1/2*": [27, 34, 65, 80, 90, 92, 104, 119, 133, 137, 149, 172, 218, 220, 243, 246, 252, 264, 278, 283, 337, 356, 631, 632, 653, 653, 1164, 1169, 1705, 1748], "ζ = 1": [58, 58, 73, 73, 93, 93, 109, 109, 119, 119, 162, 162, 214, 214, 239, 239, 256, 256, 280, 280, 343, 343, 633, 633, 653, 653, 1167, 1167, 1733, 1733]}, "(0, ζ, 0)": {"ζ = 0": [0, 0, 0, 29, 100, 107, 120, 132, 135, 143, 151, 162, 212, 235, 237, 242, 252, 253, 274, 322, 340, 348, 629, 632, 653, 653, 1165, 1165, 1699, 1725], "ζ = 1/2*": [8, 22, 38, 48, 92, 105, 115, 130, 140, 145, 149, 159, 215, 233, 237, 240, 253, 254, 282, 320, 337, 346, 630, 631, 653, 653, 1165, 1165, 1703, 1721], "ζ = 1": [16, 16, 69, 69, 88, 88, 117, 117, 146, 146, 153, 153, 224, 224, 238, 238, 255, 255, 303, 303, 340, 340, 630, 630, 653, 653, 1165, 1165, 1712, 1712]}, "(0, 0, ζ)": {"ζ = 0": [0, 0, 0, 29, 99, 107, 120, 132, 135, 144, 151, 162, 212, 223, 237, 242, 252, 264, 275, 322, 340, 375, 629, 632, 653, 653, 1165, 1165, 1685, 1699], "ζ = 1/2*": [62, 72, 88, 97, 114, 114, 127, 129, 133, 140, 163, 164, 222, 229, 255, 262, 264, 276, 301, 317, 320, 339, 632, 632, 655, 655, 1163, 1163, 1658, 1672], "ζ = 1": [62, 62, 75, 75, 94, 94, 99, 99, 124, 124, 160, 160, 214, 214, 250, 250, 251, 251, 290, 290, 328, 328, 633, 633, 653, 653, 1167, 1167, 1728, 1728]}}, "density_of_states": {"bin_width_cm-1": 100, "percent_of_modes": [15, 25, 25, 9, 0, 0, 13, 0, 0, 0, 0, 7, 0, 0, 0, 0, 4, 2]}, "mean_frequency_cm-1": 412, "mean_frequency_by_element_cm-1": {"Sr": 124, "C": 603}, "debye_temperature_of_the_mean_frequency_K": 790, "widest_gap_cm-1": 508, "branch_groups": [{"branches": 12, "range_cm-1": [0, 173], "kinetic_energy_percent": {"Sr": 91}}, {"branches": 10, "range_cm-1": [212, 375], "kinetic_energy_percent": {"C": 90, "Sr": 10}}, {"branches": 2, "range_cm-1": [629, 633], "kinetic_energy_percent": {"C": 99}}, {"branches": 2, "range_cm-1": [653, 655], "kinetic_energy_percent": {"C": 99}}, {"branches": 2, "range_cm-1": [1163, 1169], "kinetic_energy_percent": {"C": 100}}, {"branches": 2, "range_cm-1": [1657, 1755], "kinetic_energy_percent": {"C": 100}}], "zero_point_energy_meV_per_atom": 76.6, "vibrational_free_energy_meV_per_atom": {"50 K": 76, "100 K": 73, "200 K": 60, "298 K": 38, "600 K": -62, "1000 K": -249}, "vibrational_entropy_J_per_K_mol_atoms": {"50 K": 2.6, "100 K": 8.0, "200 K": 17.5, "298 K": 24.4, "600 K": 38.8, "1000 K": 50.5}, "isochoric_heat_capacity_J_per_K_mol_atoms": {"50 K": 5.0, "100 K": 10.7, "200 K": 16.2, "298 K": 18.7, "600 K": 22.1, "1000 K": 23.6}, "isochoric_specific_heat_at_298_K_J_per_g_K": 0.443, "mean_on_site_force_constant_N_per_m": {"Sr": 98, "C": 425}, "rms_displacement_along_one_axis_at_298_K_Å": null, "rms_displacement_along_one_axis_at_0_K_Å": null, "rms_displacement_by_axis_at_298_K_Å": null}, "structure": {"cell": {"a": 10.447, "b": 17.592, "c": 4.109}, "sites": [["Sr", "16b", 0.1092, 0.1886, 0], ["C", "8a", 0, 0, 0.2448], ["C", "16b", 0.1037, 0.0438, 0.2431]], "relaxed_in": "r²SCAN", "starting_structure": "a guess, made by putting other elements into another crystal's structure, and relaxing or resizing it with learned potentials"}, "ground_state": {"method": "r²SCAN", "program": "dft", "energy_above_hull_meV_per_atom": 22, "magnetic_order": "none"}, "notes_on_the_results": {"notes": ["The zone's boundary is listed only where a wave doubles the cell. The softest mode there has 83% of its kinetic energy on Sr and 17% on C, and moves the atoms mostly along c.", "A mode at Γ or on the zone's boundary is too soft, beside the calculation's noise, to be sure of its frequency or that it's real, so the displacements are unsettled and may be far off, and the sums at 50 to 200 K are less sure than the rest.", "The remaining notes are on the crystal's structure and ground state.", "The crystal lies 22 meV per atom above another structure of this formula, one from our own calculations in space group C2/m."]}, "run_times": {"this_property": ["r²SCAN single point, 17 runs (10 atoms, 160 k-points): 19 to 26 s each on 4 vCPUs (AMD EPYC), summing to 6.7 min.", "r²SCAN single point, 55 runs (20 atoms, 80 k-points): 12 to 34 s each on 16 vCPUs, summing to 14 min.", "r²SCAN DFPT permittivity and Born charges with their ground state (10 atoms, 80 k-points, further k-points of its own for the field's response): 11 s on 16 vCPUs (AMD EPYC).", "phonopy, phonon spectrum and thermal properties from given force constants (10 atoms): 4 s on 4 vCPUs (AMD EPYC).", "phonopy, phonon density of states from given force constants (10 atoms): 2 s on 4 vCPUs (AMD EPYC).", "phonopy, phonon dispersion from given force constants (10 atoms): 1 s on 4 vCPUs (Intel Xeon).", "Together these used 4.3 vCPU-hours."]}}